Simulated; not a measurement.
{"material": "P4₃2₁2 ZnP₂(001) on F-43m ZnSe(100)", "family": "junctions of semiconductors and insulators", "design": {"substrate": "ZnSe", "film": "ZnP2", "fit": 1}, "method": "One abrupt interface between two stoichiometric slabs in vacuum, at 0 K, with the film strained to the substrate. Indices are on the axes of each space group's standard setting. Each crystal was relaxed beforehand in r²SCAN+rVV10 in VASP. The learned potential PET-MAD ranked its faces and endings, and with D3 chose the arrangement, and but for magnetic metals and some other magnets set the film's thinning and inner displacements and each slab's far face, which DFT holds as they are. r²SCAN+rVV10 in our DFT code (PAW, 480 eV, dipole correction) relaxed up to 6 Å on each side of the interface, and the same atoms of each slab alone, for up to three pairs of endings. The values are those of the pair with the highest work of separation less the cost of its two cuts, which is the potential's less what the bare slabs gain in DFT. Band edges are those of the unstrained bulk crystals in HSE06, plus any spin–orbit shift from r²SCAN in VASP, lined up by the atoms' potentials in each slab's middle, and followed to the interface along any field there.", "check_against_measurements": {"summary": "The valence offsets were compared with published measurements on 103 pairs, whatever face was measured, and the conduction offsets on 40, many of them derived from measured gaps. They were 0.91 and 0.93 eV off (root mean square). Half of the valence offsets were within 0.38 eV, but 19 missed by over 1 eV, and the worst by 3.9 eV. Sorted afterwards, those with a face that is said to be made neutral by a partly filled plane, or with a warning of a field, did no better than predicting no change, and those with a gap of over 6 eV were about 1.2 eV off. The work and the dipole are unchecked. About a fifth of the library was added after this comparison: most of its magnets, ordered alloys and semimetals, every crystal of over 24 atoms, and those with Pr, Nd or a noble gas.", "properties": {"valence offset": {"bar": "missed, with a mean error in a change of 0.92 eV, against a bar of 0.35 and 1.76 for predicting no change", "least_change_taken_as_resolved": "0.95 eV"}, "conduction offset": {"bar": "missed, with a mean error in a change of 0.70 eV, against a bar of 0.35 and 1.42 for predicting no change", "least_change_taken_as_resolved": "0.95 eV"}}}, "known_limit": "Our DFT code often warns that a k-mesh, which is shifted off Γ, lacks the crystal's symmetry. For 107 bulk crystals with that warning, the HSE06 gaps were within 0.1 eV of VASP's. Its effect on the slabs is untested.", "warnings": ["Nothing tests how far the two crystals would react in time, or whether this interface could be grown. Other faces, endings or oxygen contents can give very different values."], "caution": "Some of these results are doubtful; see the notes after them.", "substrate": {"formula": "ZnSe", "space_group": "F-43m", "lattice_lengths_A": [5.645, 5.645, 5.645], "face": "(100)", "cells_in_the_ending": 2, "outer_planes_before_relaxing": "Zn, Se₂ at 1.4 Å, Zn₂ at 2.8 Å", "on_the_relaxed_bare_face": "each element's outermost atom lies at a depth of 0.0 Å for Zn and 0.1 Å for Se", "hse06_gap_eV": 2.34, "r2scan_rvv10_gap_without_spin_orbit_coupling_eV": 1.87, "spin_orbit_coupling_included": true, "bare_ionisation_energy_eV": 5.85, "bare_electron_affinity_eV": 3.51}, "film": {"formula": "ZnP2", "space_group": "P4_32_12", "lattice_lengths_A": [5.037, 5.037, 18.366], "face": "(001)", "cells_in_the_ending": 1, "outer_planes_before_relaxing": "ZnP, P₂ at 1.4 Å, ZnP at 2.7 Å", "on_the_relaxed_bare_face": "each element's outermost atom lies at a depth of 0.0 Å for P and 0.4 Å for Zn", "note": "The lattice lengths are the unstrained crystal's, and the bare levels the strained film's.", "hse06_gap_eV": 2.12, "r2scan_rvv10_gap_without_spin_orbit_coupling_eV": 1.59, "spin_orbit_coupling_included": true, "bare_ionisation_energy_eV": 5.4, "bare_electron_affinity_eV": 3.27}, "fit": "5 cells of ZnP₂(001) on 8 of ZnSe(100), with [2-10] along [001], in 127.5 Å² and 232 atoms; the film is strained by +0.2% and +0.2% in the plane and −0.2% along its normal", "values": {"valence_offset_eV": 0.12, "conduction_offset_eV": -0.09, "work_of_separation_J_per_m2": 0.47, "shortest_distance_across_A": 2.32, "interface_dipole_eV": -0.33, "alignment": "between types I and II, as the two conduction edges are nearly level"}, "standard_errors": {}, "definitions": {"valence_offset_eV": "The film's valence edge less the substrate's.", "conduction_offset_eV": "The film's conduction edge less the substrate's.", "work_of_separation_J_per_m2": "The energy to part the interface into two relaxed slabs, with the film still strained.", "shortest_distance_across_A": "The shortest distance between an atom of the substrate and one of the film.", "interface_dipole_eV": "How far joining raises the film's levels against the substrate's, from where a common vacuum level puts them."}, "search": ["the learned potential PET-MAD, with D3's dispersion, relaxed 32 placings of 2 pairs of endings, and has a work of separation of 0.51 J/m² for this one", "ZnSe(100) is made neutral by a partly filled outer plane, and ends, before relaxing and in 2 cells of its face, in Zn, Se₂ at 1.4 Å, Zn₂ at 2.8 Å", "ZnP₂ ends, before relaxing and in one cell of its face, in ZnP, P₂ at 1.4 Å, ZnP at 2.7 Å", "ZnP₂ is chiral, and the search may have laid it in either hand"], "other_endings": ["in the same DFT with ZnSe ending in Se, Zn₂ at 1.4 Å, Se₂ at 2.8 Å, which ranks 0.44 J/m² behind: valence offset +1.21 eV, conduction offset +0.99 eV, dipole −0.63 eV and work of separation 0.32 J/m², with a bare ionisation energy of 7.24 eV for ZnSe and P–Zn nearest across (its joined cell's furthest atom, of Zn, moved 2.83 Å; less sure, for a rearranged joined cell and the start of a reaction or of mixing)"], "bonding": "shortest distance across 2.32 Å (P–Zn, the film's atom first); contacts within 1.17 times their covalent radii and 0.7 Å of both atoms' shortest: P–Zn 2.4 per nm² at 2.32–2.41 Å, Zn–Se 2.4 per nm² at 2.59–2.72 Å, Zn–Zn 0.8 per nm² at 2.82 Å", "structure": {"cell_A": [[7.983, 7.983, 0.0], [-7.983, 7.983, 0.0], [0.0, 0.0, 50.4]], "symbols": "Zn Se Se Zn Zn Se Se Zn Zn Se Se Zn Zn Se Se Zn Zn Se Se Zn Zn Se Se Zn Zn Se Se Zn Zn Se Se Zn Zn Se Se Zn Zn Se Se Zn Zn Se Se Zn Zn Se Se Zn Zn Se Se Zn Zn Se Se Zn Zn Se Se Zn Zn Se Se Zn Zn Se Se Zn Zn Se Se Zn Zn Se Se Zn Zn Se Se Zn Zn Se Se Zn Zn Se Se Zn Zn Se Se Zn Zn Se Se Zn Zn Se Se Zn Zn Se Se Zn Zn Se Se Zn Zn Se Se Zn Zn P P P P Zn Zn P P P P Zn Zn P P P P Zn Zn P P P P Zn Zn P P P P Zn Zn P P P P Zn Zn P P P P Zn Zn P P P P Zn Zn P P P P Zn Zn P P P P Zn Zn P P P P Zn Zn P P P P Zn Zn P P P P Zn Zn P P P P Zn Zn P P P P Zn Zn P P P P Zn Zn P P P P Zn Zn P P P P Zn Zn P P P P Zn Zn P P P P Zn", "substrate_atoms": 112, "positions_from_the_learned_potential_A": [[1.99, 2.0, 7.1], [-0.25, 2.0, 7.22], [0.24, 5.99, 7.22], [3.99, 11.97, 8.68], [-0.0, 3.99, 8.68], [1.99, 3.98, 10.11], [-2.0, 4.0, 10.11], [2.0, 2.0, 11.52], [2.0, 5.99, 11.52], [-0.0, 2.0, 12.94], [-0.0, 5.99, 12.94], [-3.99, 3.99, 14.35], [0.0, 3.99, 14.35], [2.0, 3.99, 15.76], [-2.0, 3.99, 15.76], [-2.0, 5.99, 17.17], [-2.0, 2.0, 17.17], [0.0, 2.0, 18.58], [0.0, 5.99, 18.58], [3.97, 11.99, 19.99], [0.09, 3.99, 19.97], [2.05, 3.92, 21.45], [-1.93, 4.09, 21.3], [-1.89, 5.94, 22.88], [5.96, 10.0, 22.52], [-0.14, 1.51, 23.93], [0.19, 5.82, 24.35], [-0.06, 3.56, 24.95], [-2.0, 5.99, 7.1], [-4.24, 5.99, 7.22], [-3.75, 9.98, 7.22], [7.98, 7.98, 8.68], [-4.0, 7.98, 8.68], [-2.0, 7.97, 10.11], [-5.99, 7.99, 10.11], [-2.0, 5.99, 11.52], [-2.0, 9.98, 11.52], [-3.99, 5.99, 12.94], [-3.99, 9.98, 12.94], [0.0, 0.0, 14.35], [-3.99, 7.98, 14.35], [-2.0, 7.98, 15.76], [-5.99, 7.98, 15.76], [2.0, 2.0, 17.17], [-5.99, 5.99, 17.17], [-3.99, 5.99, 18.58], [-3.99, 9.98, 18.58], [-7.94, 7.98, 19.97], [-3.93, 7.98, 19.98], [-1.98, 7.98, 21.51], [-5.91, 7.93, 21.37], [-5.98, 9.85, 22.85], [-5.95, 6.04, 22.91], [-3.83, 5.91, 24.36], [-4.11, 9.97, 24.53], [-3.11, 7.96, 25.37], [5.98, 5.99, 7.1], [3.74, 5.99, 7.22], [4.23, 9.98, 7.22], [-0.0, 7.98, 8.68], [3.99, 7.98, 8.68], [5.98, 7.97, 10.11], [1.99, 7.99, 10.11], [5.99, 5.99, 11.52], [5.99, 9.98, 11.52], [3.99, 5.99, 12.94], [3.99, 9.98, 12.94], [0.0, 7.98, 14.35], [3.99, 7.98, 14.35], [5.99, 7.98, 15.76], [2.0, 7.98, 15.76], [2.0, 9.98, 17.17], [2.0, 5.99, 17.17], [3.99, 5.99, 18.58], [3.99, 9.98, 18.58], [-0.03, 7.99, 19.99], [3.9, 7.98, 19.94], [5.93, 7.96, 21.22], [1.94, 7.97, 21.42], [2.01, 10.01, 22.76], [2.12, 5.94, 22.8], [4.02, 6.08, 24.28], [4.06, 10.49, 23.94], [3.83, 8.34, 24.71], [1.99, 9.99, 7.1], [-0.25, 9.98, 7.22], [0.24, 13.97, 7.22], [3.99, 3.99, 8.68], [-0.0, 11.98, 8.68], [1.99, 11.96, 10.11], [-2.0, 11.99, 10.11], [2.0, 9.98, 11.52], [2.0, 13.97, 11.52], [-0.0, 9.98, 12.94], [-0.0, 13.97, 12.94], [3.99, 3.99, 14.35], [0.0, 11.97, 14.35], [2.0, 11.97, 15.76], [-2.0, 11.97, 15.76], [5.99, 5.99, 17.17], [-2.0, 9.98, 17.17], [-0.0, 9.98, 18.58], [-0.0, 13.97, 18.58], [-3.98, 11.96, 19.99], [-0.04, 11.98, 20.0], [1.95, 12.04, 21.42], [-2.02, 11.94, 21.5], [5.92, 6.09, 22.74], [-2.05, 9.96, 22.97], [0.0, 9.78, 24.43], [-0.09, 14.25, 24.18], [-0.08, 12.02, 24.35], [2.24, 9.6, 42.89], [1.8, 5.86, 43.3], [2.3, 7.49, 41.96], [5.52, 6.08, 41.91], [4.14, 7.26, 40.72], [0.4, 7.79, 40.57], [3.68, 6.15, 38.72], [1.01, 8.81, 38.56], [-0.76, 9.14, 37.37], [2.35, 7.54, 37.34], [1.14, 6.18, 36.15], [3.8, 8.83, 35.99], [2.26, 5.74, 34.14], [2.79, 9.45, 33.98], [2.45, 7.68, 32.79], [-0.73, 9.21, 32.76], [0.63, 7.99, 31.57], [4.36, 7.47, 31.41], [1.11, 9.06, 29.54], [3.76, 6.4, 29.43], [5.55, 6.0, 28.26], [2.38, 7.62, 28.15], [3.51, 8.97, 26.97], [0.75, 6.43, 26.79], [0.64, 14.39, 42.89], [0.2, 10.65, 43.3], [0.71, 12.28, 41.96], [3.92, 10.87, 41.91], [2.54, 12.05, 40.72], [-1.2, 12.58, 40.57], [2.09, 10.94, 38.72], [-0.59, 13.6, 38.56], [5.62, 5.95, 37.37], [0.76, 12.33, 37.34], [-0.46, 10.97, 36.15], [2.2, 13.62, 35.99], [0.66, 10.53, 34.14], [1.19, 14.24, 33.98], [0.86, 12.47, 32.79], [5.66, 6.01, 32.76], [-0.96, 12.8, 31.57], [2.76, 12.22, 31.39], [-0.48, 13.92, 29.58], [2.2, 11.18, 29.37], [3.92, 10.88, 28.06], [0.85, 12.52, 28.21], [1.86, 13.9, 26.92], [-0.76, 11.23, 27.11], [-2.55, 8.0, 42.89], [-2.99, 4.27, 43.3], [-2.49, 5.9, 41.96], [0.73, 4.48, 41.91], [-0.65, 5.66, 40.72], [-4.39, 6.19, 40.57], [-1.11, 4.55, 38.72], [-3.78, 7.21, 38.56], [-5.55, 7.55, 37.37], [-2.44, 5.94, 37.34], [-3.65, 4.58, 36.15], [-0.99, 7.24, 35.99], [-2.53, 4.15, 34.14], [-2.0, 7.86, 33.98], [-2.34, 6.08, 32.79], [-5.52, 7.61, 32.76], [-4.18, 6.38, 31.58], [-0.44, 5.87, 31.41], [-3.76, 7.49, 29.59], [-1.09, 4.86, 29.41], [0.75, 4.57, 28.3], [-2.46, 6.1, 28.19], [-1.38, 7.55, 26.99], [-4.01, 4.93, 26.75], [3.83, 4.81, 42.89], [-4.59, 9.06, 43.3], [-4.08, 10.69, 41.96], [-0.87, 9.27, 41.91], [-2.25, 10.45, 40.72], [2.0, 3.0, 40.57], [-2.7, 9.34, 38.72], [2.6, 4.02, 38.56], [0.83, 4.35, 37.37], [-4.03, 10.73, 37.34], [-5.25, 9.37, 36.15], [-2.59, 12.03, 35.99], [-4.13, 8.94, 34.14], [4.39, 4.66, 33.98], [-3.93, 10.87, 32.79], [0.87, 4.42, 32.76], [2.22, 3.2, 31.58], [-2.01, 10.67, 31.44], [2.69, 4.32, 29.61], [-2.67, 9.59, 29.52], [-0.92, 9.24, 28.31], [-3.91, 10.94, 28.28], [-2.86, 12.25, 26.93], [-5.31, 9.68, 26.92], [-0.96, 3.21, 42.89], [6.59, 7.46, 43.3], [-0.89, 1.11, 41.96], [-5.66, 7.68, 41.91], [-7.04, 8.86, 40.72], [5.19, 9.38, 40.57], [-7.49, 7.75, 38.72], [-2.19, 2.42, 38.56], [4.03, 10.74, 37.37], [-0.84, 1.15, 37.34], [5.93, 7.78, 36.15], [0.61, 2.45, 35.99], [7.05, 7.34, 34.14], [-0.4, 3.07, 33.98], [-0.74, 1.29, 32.79], [4.06, 10.8, 32.76], [5.41, 9.6, 31.54], [-6.81, 9.06, 31.41], [-2.15, 2.72, 29.49], [-7.39, 8.09, 29.37], [-5.62, 7.66, 28.17], [-0.71, 1.39, 28.13], [0.54, 2.8, 27.05], [5.66, 8.04, 27.18]], "relaxed_positions_A": [[1.99, 2.0, 7.1], [-0.25, 2.0, 7.22], [0.24, 5.99, 7.22], [3.99, 11.97, 8.68], [-0.0, 3.99, 8.68], [1.99, 3.98, 10.11], [-2.0, 4.0, 10.11], [2.0, 2.0, 11.52], [2.0, 5.99, 11.52], [0.0, 2.0, 12.94], [0.0, 5.99, 12.94], [-3.99, 3.99, 14.35], [0.0, 3.99, 14.35], [2.0, 3.99, 15.76], [-2.0, 3.99, 15.76], [-2.0, 5.99, 17.17], [-2.0, 2.0, 17.17], [0.0, 2.0, 18.58], [0.0, 5.99, 18.58], [3.97, 11.99, 20.0], [0.1, 3.99, 19.97], [2.05, 3.92, 21.44], [-1.93, 4.1, 21.29], [-1.9, 5.93, 22.89], [5.96, 10.0, 22.51], [-0.13, 1.51, 23.91], [0.19, 5.82, 24.35], [-0.08, 3.57, 24.94], [-2.0, 5.99, 7.1], [-4.24, 5.99, 7.22], [-3.75, 9.98, 7.22], [7.98, 7.98, 8.68], [-4.0, 7.98, 8.68], [-2.0, 7.97, 10.11], [-5.99, 7.99, 10.11], [-2.0, 5.99, 11.52], [-2.0, 9.98, 11.52], [-3.99, 5.99, 12.94], [-3.99, 9.98, 12.94], [0.0, 0.0, 14.35], [-3.99, 7.98, 14.35], [-2.0, 7.98, 15.76], [-5.99, 7.98, 15.76], [2.0, 2.0, 17.17], [-5.99, 5.99, 17.17], [-3.99, 5.99, 18.58], [-3.99, 9.98, 18.58], [-7.94, 7.98, 19.98], [-3.92, 7.97, 19.99], [-1.98, 7.98, 21.51], [-5.91, 7.92, 21.36], [-5.97, 9.84, 22.85], [-5.95, 6.03, 22.92], [-3.84, 5.9, 24.36], [-4.1, 9.98, 24.51], [-3.12, 7.96, 25.35], [5.98, 5.99, 7.1], [3.74, 5.99, 7.22], [4.23, 9.98, 7.22], [-0.0, 7.98, 8.68], [3.99, 7.98, 8.68], [5.98, 7.97, 10.11], [1.99, 7.99, 10.11], [5.99, 5.99, 11.52], [5.99, 9.98, 11.52], [3.99, 5.99, 12.94], [3.99, 9.98, 12.94], [0.0, 7.98, 14.35], [3.99, 7.98, 14.35], [5.99, 7.98, 15.76], [2.0, 7.98, 15.76], [2.0, 9.98, 17.17], [2.0, 5.99, 17.17], [3.99, 5.99, 18.58], [3.99, 9.98, 18.58], [-0.04, 7.99, 20.0], [3.89, 7.98, 19.95], [5.93, 7.95, 21.21], [1.94, 7.97, 21.42], [1.99, 10.02, 22.77], [2.13, 5.94, 22.79], [4.02, 6.07, 24.27], [4.06, 10.48, 23.93], [3.84, 8.33, 24.71], [1.99, 9.99, 7.1], [-0.25, 9.98, 7.22], [0.24, 13.97, 7.22], [3.99, 3.99, 8.68], [-0.0, 11.98, 8.68], [1.99, 11.96, 10.11], [-2.0, 11.99, 10.11], [2.0, 9.98, 11.52], [2.0, 13.97, 11.52], [0.0, 9.98, 12.94], [0.0, 13.97, 12.94], [3.99, 3.99, 14.35], [0.0, 11.97, 14.35], [2.0, 11.97, 15.76], [-2.0, 11.97, 15.76], [5.99, 5.99, 17.17], [-2.0, 9.98, 17.17], [0.0, 9.98, 18.58], [0.0, 13.97, 18.58], [-3.98, 11.97, 20.0], [-0.05, 11.98, 20.01], [1.95, 12.04, 21.4], [-2.02, 11.94, 21.48], [5.94, 6.08, 22.75], [-2.03, 9.96, 22.96], [0.01, 9.76, 24.42], [-0.08, 14.24, 24.19], [-0.09, 12.02, 24.52], [2.25, 9.59, 42.93], [1.81, 5.86, 43.34], [2.31, 7.49, 41.99], [5.53, 6.07, 41.94], [4.15, 7.26, 40.75], [0.41, 7.78, 40.6], [3.69, 6.14, 38.76], [1.02, 8.81, 38.6], [-0.75, 9.14, 37.4], [2.36, 7.53, 37.37], [1.15, 6.18, 36.19], [3.81, 8.83, 36.02], [2.27, 5.74, 34.18], [2.8, 9.45, 34.01], [2.46, 7.68, 32.82], [-0.72, 9.2, 32.79], [0.64, 8.0, 31.6], [4.37, 7.47, 31.43], [1.1, 9.05, 29.56], [3.76, 6.42, 29.44], [5.55, 6.0, 28.27], [2.37, 7.61, 28.16], [3.48, 8.99, 26.96], [0.74, 6.45, 26.8], [0.65, 14.38, 42.93], [0.21, 10.65, 43.34], [0.72, 12.28, 41.99], [3.93, 10.86, 41.94], [2.55, 12.05, 40.75], [-1.19, 12.57, 40.6], [2.1, 10.93, 38.76], [-0.58, 13.6, 38.6], [5.63, 5.94, 37.4], [0.77, 12.32, 37.37], [-0.45, 10.97, 36.19], [2.21, 13.62, 36.02], [0.67, 10.53, 34.18], [1.2, 14.24, 34.01], [0.87, 12.47, 32.82], [5.67, 6.01, 32.79], [-0.95, 12.8, 31.6], [2.77, 12.22, 31.42], [-0.48, 13.93, 29.6], [2.19, 11.18, 29.38], [3.92, 10.87, 28.08], [0.85, 12.51, 28.23], [1.84, 13.9, 26.93], [-0.78, 11.24, 27.14], [-2.54, 7.99, 42.93], [-2.98, 4.26, 43.34], [-2.48, 5.89, 41.99], [0.74, 4.48, 41.94], [-0.64, 5.66, 40.75], [-4.38, 6.19, 40.6], [-1.1, 4.55, 38.76], [-3.77, 7.21, 38.6], [-5.54, 7.54, 37.4], [-2.43, 5.93, 37.37], [-3.64, 4.58, 36.19], [-0.98, 7.23, 36.02], [-2.52, 4.14, 34.18], [-1.99, 7.85, 34.01], [-2.33, 6.08, 32.82], [-5.51, 7.61, 32.79], [-4.16, 6.38, 31.6], [-0.43, 5.87, 31.44], [-3.77, 7.49, 29.6], [-1.1, 4.89, 29.42], [0.74, 4.59, 28.31], [-2.47, 6.1, 28.18], [-1.4, 7.56, 26.99], [-4.02, 4.91, 26.77], [3.84, 4.8, 42.93], [-4.58, 9.05, 43.34], [-4.07, 10.68, 41.99], [-0.86, 9.27, 41.94], [-2.24, 10.45, 40.75], [2.01, 2.99, 40.6], [-2.69, 9.34, 38.76], [2.61, 4.02, 38.6], [0.84, 4.35, 37.4], [-4.02, 10.72, 37.37], [-5.24, 9.37, 36.19], [-2.58, 12.02, 36.02], [-4.12, 8.93, 34.18], [4.4, 4.66, 34.01], [-3.92, 10.87, 32.82], [0.88, 4.41, 32.79], [2.24, 3.2, 31.61], [-2.0, 10.67, 31.47], [2.69, 4.33, 29.63], [-2.68, 9.61, 29.53], [-0.93, 9.24, 28.32], [-3.92, 10.94, 28.27], [-2.89, 12.27, 26.92], [-5.34, 9.69, 26.92], [-0.95, 3.2, 42.93], [6.6, 7.45, 43.34], [-0.88, 1.1, 41.99], [-5.65, 7.67, 41.94], [-7.03, 8.85, 40.75], [5.2, 9.38, 40.6], [-7.48, 7.74, 38.76], [-2.18, 2.42, 38.6], [4.04, 10.73, 37.4], [-0.83, 1.14, 37.37], [5.94, 7.77, 36.19], [0.62, 2.44, 36.02], [7.06, 7.34, 34.18], [-0.39, 3.06, 34.01], [-0.73, 1.29, 32.82], [4.07, 10.8, 32.79], [5.43, 9.61, 31.58], [-6.8, 9.06, 31.43], [-2.15, 2.73, 29.52], [-7.39, 8.09, 29.38], [-5.63, 7.66, 28.17], [-0.72, 1.4, 28.15], [0.5, 2.81, 27.05], [5.65, 8.04, 27.18]], "largest_force_eV_per_A": 0.03}, "notes_on_the_results": {"warnings": ["ZnSe's bare levels, and so the dipole, are those of its partly filled plane, and may be far from a real surface's. So may the line-up, where the crystals hardly bond.", "Alone, the slab of ZnSe has rearranged, moving an atom of Zn by 1.2 Å, much as in the joined cell. Its bare levels are that slab's, and the work is measured against it."]}, "run_times": ["structure search with the learned potential PET-MAD and D3 (232 atoms): 439 s on 16 vCPUs (Intel Xeon).", "r²SCAN+rVV10 potentials and edges of a bulk crystal in our DFT code, 2 runs (2 to 24 atoms): 5 to 7 s each on 16 vCPUs (AMD EPYC, Intel Xeon).", "HSE06 band edges of a bulk crystal in our DFT code (2 atoms): 6 s on 16 vCPUs (AMD EPYC).", "HSE06 band edges of a bulk crystal in our DFT code (24 atoms): 18 s on 60 vCPUs (AMD EPYC).", "r²SCAN+rVV10 relaxation of a slab in our DFT code, 5 runs (112 to 232 atoms): 62 to 964 s each on 16 vCPUs (AMD EPYC).", "r²SCAN+rVV10 single point of a slab in our DFT code, 5 runs (112 to 232 atoms): 31 to 429 s each on 16 vCPUs (AMD EPYC, Intel Xeon)."]}